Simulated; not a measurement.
{"material": "Fd-3m Ge(110) on Cm ScAl₃N₄(010) [wurtzite (11-20)]", "family": "junctions of semiconductors and insulators", "design": {"substrate": "ScAl3N4", "film": "Ge", "fit": 1}, "method": "One abrupt interface between two stoichiometric slabs in vacuum, at 0 K, with the film strained to the substrate. Indices are on the axes of each space group's standard setting. Each crystal was relaxed beforehand in r²SCAN+rVV10 in VASP. The learned potential PET-MAD ranked its faces and endings, and with D3 chose the arrangement, and but for magnetic metals and some other magnets set the film's thinning and inner displacements and each slab's far face, which DFT holds as they are. r²SCAN+rVV10 in our DFT code (PAW, 480 eV, dipole correction) relaxed up to 6 Å on each side of the interface, and the same atoms of each slab alone, for up to three pairs of endings. The values are those of the pair with the highest work of separation less the cost of its two cuts, which is the potential's less what the bare slabs gain in DFT. Band edges are those of the unstrained bulk crystals in HSE06, plus any spin–orbit shift from r²SCAN in VASP, lined up by the atoms' potentials in each slab's middle, and followed to the interface along any field there.", "check_against_measurements": {"summary": "The valence offsets were compared with published measurements on 103 pairs, whatever face was measured, and the conduction offsets on 40, many of them derived from measured gaps. They were 0.91 and 0.93 eV off (root mean square). Half of the valence offsets were within 0.38 eV, but 19 missed by over 1 eV, and the worst by 3.9 eV. Sorted afterwards, those with a face that is said to be made neutral by a partly filled plane, or with a warning of a field, did no better than predicting no change, and those with a gap of over 6 eV were about 1.2 eV off. The work and the dipole are unchecked. About a fifth of the library was added after this comparison: most of its magnets, ordered alloys and semimetals, every crystal of over 24 atoms, and those with Pr, Nd or a noble gas.", "properties": {"valence offset": {"bar": "missed, with a mean error in a change of 0.92 eV, against a bar of 0.35 and 1.76 for predicting no change", "least_change_taken_as_resolved": "0.95 eV"}, "conduction offset": {"bar": "missed, with a mean error in a change of 0.70 eV, against a bar of 0.35 and 1.42 for predicting no change", "least_change_taken_as_resolved": "0.95 eV"}}}, "known_limit": "Our DFT code often warns that a k-mesh, which is shifted off Γ, lacks the crystal's symmetry. For 107 bulk crystals with that warning, the HSE06 gaps were within 0.1 eV of VASP's. Its effect on the slabs is untested.", "warnings": ["ScAl₃N₄ is a small ordered cell, which stands for a crystal whose mixed atoms are usually disordered. Its gap and band edges may differ from a random one's by a few tenths of an eV.", "Nothing tests how far the two crystals would react in time, or whether this interface could be grown. Other faces, endings or oxygen contents can give very different values."], "caution": "Some of these results are doubtful; see the notes after them.", "substrate": {"formula": "ScAl3N4", "space_group": "Cm", "lattice_lengths_A": [11.554, 3.202, 5.592], "face": "(010)", "cells_in_the_ending": 1, "outer_planes_before_relaxing": "ScAl₃N₄, ScAl₃N₄ at 1.6 Å", "on_the_relaxed_bare_face": "each element's outermost atom lies at a depth of 0.0 Å for Sc, 0.1 Å for N and 0.4 Å for Al", "hse06_gap_eV": 5.04, "r2scan_rvv10_gap_without_spin_orbit_coupling_eV": 4.23, "spin_orbit_coupling_included": false, "bare_ionisation_energy_eV": 6.02, "bare_electron_affinity_eV": 0.98}, "film": {"formula": "Ge", "space_group": "Fd-3m", "lattice_lengths_A": [5.658, 5.658, 5.658], "face": "(110)", "cells_in_the_ending": 1, "outer_planes_before_relaxing": "Ge₂, Ge₂ at 2.0 Å", "note": "The lattice lengths are the unstrained crystal's, and the bare levels the strained film's.", "hse06_gap_eV": 0.67, "r2scan_rvv10_gap_without_spin_orbit_coupling_eV": 0.44, "spin_orbit_coupling_included": true, "bare_ionisation_energy_eV": 4.76, "bare_electron_affinity_eV": 4.09}, "fit": "5 cells of Ge(110) on 2 of ScAl₃N₄(010), with [001] along [001], in 113.1 Å² and 312 atoms; the film is strained by +1.1% and −1.2% in the plane and +0.3% along its normal", "values": {"valence_offset_eV": 2.94, "conduction_offset_eV": -1.43, "work_of_separation_J_per_m2": 1.47, "shortest_distance_across_A": 1.92, "interface_dipole_eV": 1.68, "alignment": "straddling (type I), with the lower conduction edge in Ge and the higher valence edge in Ge"}, "standard_errors": {}, "definitions": {"valence_offset_eV": "The film's valence edge less the substrate's.", "conduction_offset_eV": "The film's conduction edge less the substrate's.", "work_of_separation_J_per_m2": "The energy to part the interface into two relaxed slabs, with the film still strained.", "shortest_distance_across_A": "The shortest distance between an atom of the substrate and one of the film.", "interface_dipole_eV": "How far joining raises the film's levels against the substrate's, from where a common vacuum level puts them."}, "search": ["the learned potential PET-MAD, with D3's dispersion, relaxed 32 placings, and has a work of separation of 1.60 J/m² for this one", "ScAl₃N₄ ends, before relaxing and in one cell of its face, in ScAl₃N₄, ScAl₃N₄ at 1.6 Å", "Ge ends, before relaxing and in one cell of its face, in Ge₂, Ge₂ at 2.0 Å", "ScAl₃N₄'s indices are on its ordered cell's axes, and its (010) is the (11-20) face of its parent wurtzite", "the far face of Ge, away from the interface, is capped with hydrogen, which the count of atoms includes"], "other_endings": [], "bonding": "shortest distance across 1.92 Å (Ge–N, the film's atom first); contacts within 1.17 times their covalent radii and 0.7 Å of both atoms' shortest: Ge–N 5.3 per nm² at 1.92–2.10 Å, Ge–Al 3.5 per nm² at 2.43–2.74 Å, Ge–Sc 0.9 per nm² at 2.58 Å", "structure": {"cell_A": [[5.592, 0.0, 0.0], [0.001, 20.222, 0.0], [0.0, 0.0, 56.0]], "symbols": "Sc Al Al Al N N N N Sc Al Al Al N N N N Sc Al Al Al N N N N Sc Al Al Al N N N N Sc Al Al Al N N N N Sc Al Al Al N N N N Sc Al Al Al N N N N Sc Al Al Al N N N N Sc Al Al Al N N N N Sc Al Al Al N N N N Sc Al Al Al N N N N Sc Al Al Al N N N N Sc Al Al Al N N N N Sc Al Al Al N N N N Sc Al Al Al N N N N Sc Al Al Al N N N N Sc Al Al Al N N N N Sc Al Al Al N N N N Sc Al Al Al N N N N Sc Al Al Al N N N N Sc Al Al Al N N N N Sc Al Al Al N N N N Sc Al Al Al N N N N Sc Al Al Al N N N N Ge Ge Ge Ge Ge Ge Ge Ge Ge Ge Ge Ge Ge Ge Ge Ge Ge Ge Ge Ge Ge Ge H H Ge Ge Ge Ge Ge Ge Ge Ge Ge Ge Ge Ge Ge Ge Ge Ge Ge Ge Ge Ge Ge Ge H H Ge Ge Ge Ge Ge Ge Ge Ge Ge Ge Ge Ge Ge Ge Ge Ge Ge Ge Ge Ge Ge Ge H H Ge Ge Ge Ge Ge Ge Ge Ge Ge Ge Ge Ge Ge Ge Ge Ge Ge Ge Ge Ge Ge Ge H H Ge Ge Ge Ge Ge Ge Ge Ge Ge Ge Ge Ge Ge Ge Ge Ge Ge Ge Ge Ge Ge Ge H H", "substrate_atoms": 192, "positions_from_the_learned_potential_A": [[2.72, 4.99, 7.55], [4.48, 2.71, 8.13], [3.01, 0.13, 8.0], [4.41, 7.66, 8.03], [4.64, 4.47, 7.83], [2.86, 1.93, 7.92], [4.55, 9.41, 7.63], [2.78, 6.93, 7.91], [0.03, 10.06, 9.23], [1.87, 7.6, 9.37], [5.57, 5.1, 9.32], [1.83, 2.55, 9.37], [2.0, 9.51, 9.36], [0.0, 7.06, 9.38], [1.73, 4.41, 9.24], [0.01, 2.03, 9.42], [2.77, 5.04, 10.9], [4.69, 2.62, 11.01], [2.84, 0.04, 10.97], [4.64, 7.6, 11.0], [4.78, 4.52, 10.97], [2.82, 2.01, 10.98], [4.58, 9.48, 10.9], [2.78, 7.12, 10.99], [0.0, 10.11, 12.56], [1.91, 7.68, 12.56], [0.04, 5.11, 12.56], [1.86, 2.54, 12.56], [2.0, 9.58, 12.56], [0.04, 7.07, 12.56], [1.76, 4.41, 12.56], [0.0, 2.08, 12.56], [2.8, 5.05, 14.16], [4.7, 2.63, 14.16], [2.83, 0.05, 14.16], [4.66, 7.6, 14.16], [4.79, 4.53, 14.16], [2.84, 2.01, 14.16], [4.55, 9.47, 14.16], [2.8, 7.13, 14.16], [0.0, 10.11, 15.76], [1.91, 7.68, 15.76], [0.04, 5.11, 15.76], [1.86, 2.54, 15.76], [2.0, 9.58, 15.76], [0.04, 7.07, 15.76], [1.76, 4.41, 15.76], [0.0, 2.08, 15.76], [2.8, 5.05, 17.36], [4.7, 2.63, 17.36], [2.83, 0.05, 17.36], [4.66, 7.6, 17.36], [4.79, 4.53, 17.36], [2.84, 2.01, 17.36], [4.55, 9.47, 17.36], [2.8, 7.13, 17.36], [0.0, 10.11, 18.96], [1.91, 7.68, 18.96], [0.04, 5.11, 18.96], [1.86, 2.54, 18.96], [2.0, 9.58, 18.96], [0.04, 7.07, 18.96], [1.76, 4.41, 18.96], [0.0, 2.08, 18.96], [2.8, 5.05, 20.54], [4.7, 2.62, 20.53], [2.85, 0.06, 20.52], [4.65, 7.61, 20.53], [4.79, 4.53, 20.56], [2.84, 2.03, 20.54], [4.56, 9.48, 20.61], [2.8, 7.13, 20.55], [5.58, 10.06, 22.23], [1.89, 7.63, 22.11], [0.04, 5.1, 22.12], [1.84, 2.56, 22.09], [1.98, 9.53, 22.18], [0.03, 7.05, 22.15], [1.76, 4.43, 22.17], [5.59, 2.09, 22.14], [2.79, 4.92, 23.81], [4.67, 2.6, 23.7], [2.79, 0.1, 23.65], [4.63, 7.52, 23.7], [4.81, 4.52, 23.74], [2.8, 2.11, 23.71], [4.54, 9.39, 23.91], [2.79, 7.01, 23.71], [5.47, 9.85, 25.62], [1.87, 7.55, 25.21], [0.03, 5.03, 25.32], [1.77, 2.43, 25.28], [1.91, 9.42, 25.35], [0.04, 6.95, 25.32], [1.78, 4.38, 25.6], [5.51, 2.15, 25.35], [2.72, 15.1, 7.55], [4.48, 12.82, 8.13], [3.01, 10.24, 8.0], [4.41, 17.77, 8.03], [4.64, 14.58, 7.83], [2.86, 12.04, 7.92], [4.55, 19.52, 7.63], [2.78, 17.04, 7.91], [0.03, 20.17, 9.23], [1.87, 17.71, 9.37], [5.57, 15.21, 9.32], [1.83, 12.66, 9.37], [2.01, 19.63, 9.36], [0.0, 17.17, 9.38], [1.73, 14.52, 9.24], [0.01, 12.14, 9.42], [2.77, 15.15, 10.9], [4.69, 12.73, 11.01], [2.84, 10.15, 10.97], [4.64, 17.71, 11.0], [4.78, 14.63, 10.97], [2.82, 12.12, 10.98], [4.58, 19.59, 10.9], [2.78, 17.23, 10.99], [0.0, 20.22, 12.56], [1.91, 17.79, 12.56], [0.04, 15.22, 12.56], [1.86, 12.66, 12.56], [2.0, 19.69, 12.56], [0.04, 17.18, 12.56], [1.76, 14.53, 12.56], [0.0, 12.19, 12.56], [2.8, 15.17, 14.16], [4.7, 12.74, 14.16], [2.83, 10.16, 14.16], [4.66, 17.71, 14.16], [4.79, 14.64, 14.16], [2.84, 12.12, 14.16], [4.55, 19.58, 14.16], [2.8, 17.25, 14.16], [0.0, 20.22, 15.76], [1.91, 17.79, 15.76], [0.04, 15.22, 15.76], [1.86, 12.66, 15.76], [2.0, 19.69, 15.76], [0.04, 17.18, 15.76], [1.76, 14.53, 15.76], [0.0, 12.19, 15.76], [2.8, 15.17, 17.36], [4.7, 12.74, 17.36], [2.83, 10.16, 17.36], [4.66, 17.71, 17.36], [4.79, 14.64, 17.36], [2.84, 12.12, 17.36], [4.55, 19.58, 17.36], [2.8, 17.25, 17.36], [0.0, 20.22, 18.96], [1.91, 17.79, 18.96], [0.04, 15.22, 18.96], [1.86, 12.66, 18.96], [2.0, 19.69, 18.96], [0.04, 17.18, 18.96], [1.76, 14.53, 18.96], [0.0, 12.19, 18.96], [2.79, 15.15, 20.6], [4.69, 12.72, 20.55], [2.83, 10.15, 20.56], [4.66, 17.72, 20.52], [4.79, 14.62, 20.59], [2.81, 12.11, 20.59], [4.57, 19.6, 20.57], [2.81, 17.22, 20.52], [0.02, 20.22, 22.18], [1.91, 17.8, 22.07], [0.03, 15.23, 22.18], [1.81, 12.66, 22.14], [2.0, 19.71, 22.06], [0.05, 17.18, 22.07], [1.77, 14.52, 22.31], [5.55, 12.14, 22.19], [2.78, 15.24, 23.93], [4.58, 12.68, 23.73], [2.8, 10.07, 23.77], [4.69, 17.77, 23.65], [4.75, 14.56, 23.8], [2.73, 12.02, 23.79], [4.51, 19.66, 23.79], [2.87, 17.26, 23.63], [5.48, 20.21, 25.47], [1.82, 17.97, 25.06], [0.05, 15.37, 25.28], [1.58, 12.59, 25.14], [1.74, 19.82, 25.04], [0.21, 17.14, 24.98], [1.68, 14.36, 25.59], [5.44, 11.96, 25.34], [4.26, 3.42, 47.22], [2.9, 1.4, 47.21], [1.48, 1.39, 45.23], [0.09, 3.42, 45.24], [4.28, 3.41, 43.23], [2.88, 1.39, 43.23], [1.48, 1.39, 41.22], [0.09, 3.41, 41.22], [4.28, 3.41, 39.22], [2.88, 1.39, 39.22], [1.48, 1.39, 37.21], [0.09, 3.41, 37.21], [4.28, 3.41, 35.2], [2.88, 1.39, 35.2], [1.48, 1.39, 33.19], [0.09, 3.41, 33.19], [4.32, 3.45, 31.14], [2.96, 1.41, 31.26], [1.59, 1.39, 29.29], [0.21, 3.37, 29.14], [4.67, 2.96, 26.98], [2.86, 1.3, 27.22], [5.19, 3.42, 48.45], [1.98, 1.4, 48.45], [4.26, 7.46, 47.22], [2.9, 5.44, 47.21], [1.48, 5.44, 45.23], [0.09, 7.46, 45.24], [4.28, 7.46, 43.23], [2.88, 5.44, 43.23], [1.48, 5.43, 41.22], [0.09, 7.45, 41.22], [4.28, 7.45, 39.22], [2.88, 5.43, 39.22], [1.48, 5.43, 37.21], [0.09, 7.45, 37.21], [4.28, 7.45, 35.2], [2.88, 5.43, 35.2], [1.48, 5.43, 33.19], [0.09, 7.45, 33.19], [4.31, 7.47, 31.09], [2.89, 5.46, 31.14], [1.59, 5.39, 29.04], [0.06, 7.38, 28.95], [4.25, 7.3, 26.83], [2.99, 4.98, 26.96], [5.19, 7.46, 48.45], [1.98, 5.44, 48.45], [4.26, 11.51, 47.22], [2.9, 9.49, 47.21], [1.48, 9.48, 45.23], [0.09, 11.5, 45.24], [4.28, 11.5, 43.23], [2.88, 9.48, 43.23], [1.48, 9.48, 41.22], [0.09, 11.5, 41.22], [4.28, 11.5, 39.22], [2.88, 9.48, 39.22], [1.48, 9.48, 37.21], [0.09, 11.5, 37.21], [4.28, 11.5, 35.2], [2.88, 9.48, 35.2], [1.48, 9.48, 33.19], [0.09, 11.5, 33.19], [4.26, 11.47, 31.13], [2.8, 9.47, 31.07], [1.42, 9.52, 28.95], [5.53, 11.56, 29.0], [4.17, 12.04, 26.88], [2.98, 9.69, 26.97], [5.19, 11.51, 48.45], [1.98, 9.48, 48.45], [4.26, 15.55, 47.22], [2.9, 13.53, 47.21], [1.48, 13.53, 45.23], [0.09, 15.55, 45.24], [4.28, 15.55, 43.23], [2.88, 13.52, 43.23], [1.48, 13.52, 41.22], [0.09, 15.54, 41.22], [4.28, 15.54, 39.22], [2.88, 13.52, 39.22], [1.48, 13.52, 37.21], [0.09, 15.54, 37.21], [4.28, 15.54, 35.2], [2.88, 13.52, 35.2], [1.48, 13.52, 33.19], [0.09, 15.54, 33.19], [4.2, 15.54, 31.28], [2.85, 13.49, 31.18], [1.35, 13.54, 29.24], [0.03, 15.58, 29.35], [4.36, 15.69, 27.33], [2.63, 14.06, 27.23], [5.19, 15.55, 48.45], [1.98, 13.53, 48.45], [4.26, 19.6, 47.22], [2.9, 17.58, 47.21], [1.48, 17.57, 45.23], [0.09, 19.59, 45.24], [4.28, 19.59, 43.23], [2.88, 17.57, 43.23], [1.48, 17.57, 41.22], [0.09, 19.59, 41.22], [4.28, 19.59, 39.22], [2.88, 17.57, 39.22], [1.48, 17.57, 37.21], [0.09, 19.59, 37.21], [4.28, 19.59, 35.2], [2.88, 17.57, 35.2], [1.48, 17.57, 33.19], [0.09, 19.59, 33.19], [4.29, 19.59, 31.25], [2.88, 17.58, 31.23], [1.47, 17.54, 29.26], [0.17, 19.61, 29.33], [4.12, 19.49, 27.63], [2.85, 17.53, 27.28], [5.19, 19.59, 48.45], [1.98, 17.57, 48.45]], "relaxed_positions_A": [[2.72, 4.99, 7.55], [4.48, 2.71, 8.13], [3.01, 0.13, 8.0], [4.41, 7.66, 8.03], [4.64, 4.47, 7.83], [2.86, 1.93, 7.92], [4.55, 9.41, 7.63], [2.78, 6.93, 7.91], [0.03, 10.06, 9.23], [1.87, 7.6, 9.37], [5.57, 5.1, 9.32], [1.83, 2.55, 9.37], [2.0, 9.51, 9.36], [0.0, 7.06, 9.38], [1.73, 4.41, 9.24], [0.01, 2.03, 9.42], [2.77, 5.04, 10.9], [4.69, 2.62, 11.01], [2.84, 0.04, 10.97], [4.64, 7.6, 11.0], [4.78, 4.52, 10.97], [2.82, 2.01, 10.98], [4.58, 9.48, 10.9], [2.78, 7.12, 10.99], [0.0, 10.11, 12.56], [1.91, 7.68, 12.56], [0.04, 5.11, 12.56], [1.86, 2.54, 12.56], [2.0, 9.58, 12.56], [0.04, 7.07, 12.56], [1.76, 4.41, 12.56], [0.0, 2.08, 12.56], [2.8, 5.05, 14.16], [4.7, 2.63, 14.16], [2.83, 0.05, 14.16], [4.66, 7.6, 14.16], [4.79, 4.53, 14.16], [2.84, 2.01, 14.16], [4.55, 9.47, 14.16], [2.8, 7.13, 14.16], [0.0, 10.11, 15.76], [1.91, 7.68, 15.76], [0.04, 5.11, 15.76], [1.86, 2.54, 15.76], [2.0, 9.58, 15.76], [0.04, 7.07, 15.76], [1.76, 4.41, 15.76], [0.0, 2.08, 15.76], [2.8, 5.05, 17.36], [4.7, 2.63, 17.36], [2.83, 0.05, 17.36], [4.66, 7.6, 17.36], [4.79, 4.53, 17.36], [2.84, 2.01, 17.36], [4.55, 9.47, 17.36], [2.8, 7.13, 17.36], [0.0, 10.11, 18.96], [1.91, 7.68, 18.96], [0.04, 5.11, 18.96], [1.86, 2.54, 18.96], [2.0, 9.58, 18.96], [0.04, 7.07, 18.96], [1.76, 4.41, 18.96], [0.0, 2.08, 18.96], [2.8, 5.02, 20.57], [4.7, 2.61, 20.55], [2.85, 0.07, 20.51], [4.64, 7.6, 20.54], [4.8, 4.52, 20.56], [2.83, 2.05, 20.55], [4.56, 9.48, 20.6], [2.8, 7.1, 20.54], [5.57, 10.04, 22.26], [1.88, 7.62, 22.11], [0.03, 5.11, 22.15], [1.83, 2.56, 22.13], [1.98, 9.51, 22.17], [0.01, 7.06, 22.14], [1.76, 4.44, 22.21], [5.58, 2.08, 22.17], [2.78, 4.91, 23.87], [4.65, 2.62, 23.74], [2.77, 0.09, 23.65], [4.61, 7.52, 23.72], [4.81, 4.53, 23.76], [2.78, 2.12, 23.74], [4.52, 9.38, 23.91], [2.76, 7.01, 23.7], [5.45, 9.82, 25.66], [1.87, 7.56, 25.24], [0.03, 5.06, 25.35], [1.76, 2.44, 25.37], [1.89, 9.44, 25.35], [0.01, 6.99, 25.31], [1.76, 4.38, 25.65], [5.47, 2.21, 25.39], [2.72, 15.1, 7.55], [4.48, 12.82, 8.13], [3.01, 10.24, 8.0], [4.41, 17.77, 8.03], [4.64, 14.58, 7.83], [2.86, 12.04, 7.92], [4.55, 19.52, 7.63], [2.78, 17.04, 7.91], [0.03, 20.17, 9.23], [1.87, 17.71, 9.37], [5.57, 15.21, 9.32], [1.83, 12.66, 9.37], [2.01, 19.63, 9.36], [0.0, 17.17, 9.38], [1.73, 14.52, 9.24], [0.01, 12.14, 9.42], [2.77, 15.15, 10.9], [4.69, 12.73, 11.01], [2.84, 10.15, 10.97], [4.64, 17.71, 11.0], [4.78, 14.63, 10.97], [2.82, 12.12, 10.98], [4.58, 19.59, 10.9], [2.78, 17.23, 10.99], [0.0, 20.22, 12.56], [1.91, 17.79, 12.56], [0.04, 15.22, 12.56], [1.86, 12.66, 12.56], [2.0, 19.69, 12.56], [0.04, 17.18, 12.56], [1.76, 14.53, 12.56], [0.0, 12.19, 12.56], [2.8, 15.17, 14.16], [4.7, 12.74, 14.16], [2.83, 10.16, 14.16], [4.66, 17.71, 14.16], [4.79, 14.64, 14.16], [2.84, 12.12, 14.16], [4.55, 19.58, 14.16], [2.8, 17.25, 14.16], [0.0, 20.22, 15.76], [1.91, 17.79, 15.76], [0.04, 15.22, 15.76], [1.86, 12.66, 15.76], [2.0, 19.69, 15.76], [0.04, 17.18, 15.76], [1.76, 14.53, 15.76], [0.0, 12.19, 15.76], [2.8, 15.17, 17.36], [4.7, 12.74, 17.36], [2.83, 10.16, 17.36], [4.66, 17.71, 17.36], [4.79, 14.64, 17.36], [2.84, 12.12, 17.36], [4.55, 19.58, 17.36], [2.8, 17.25, 17.36], [0.0, 20.22, 18.96], [1.91, 17.79, 18.96], [0.04, 15.22, 18.96], [1.86, 12.66, 18.96], [2.0, 19.69, 18.96], [0.04, 17.18, 18.96], [1.76, 14.53, 18.96], [0.0, 12.19, 18.96], [2.78, 15.14, 20.63], [4.68, 12.73, 20.57], [2.82, 10.16, 20.57], [4.66, 17.73, 20.52], [4.79, 14.62, 20.58], [2.8, 12.12, 20.59], [4.58, 19.62, 20.57], [2.82, 17.21, 20.5], [0.02, 20.19, 22.22], [1.93, 17.8, 22.07], [0.01, 15.25, 22.22], [1.79, 12.66, 22.17], [2.01, 19.71, 22.03], [0.06, 17.2, 22.04], [1.75, 14.52, 22.32], [5.54, 12.12, 22.18], [2.74, 15.23, 23.99], [4.55, 12.66, 23.75], [2.79, 10.07, 23.78], [4.69, 17.75, 23.66], [4.7, 14.52, 23.79], [2.71, 11.99, 23.77], [4.48, 19.64, 23.79], [2.89, 17.23, 23.6], [5.46, 20.26, 25.44], [1.8, 17.92, 25.03], [0.03, 15.28, 25.3], [1.57, 12.5, 25.19], [1.66, 19.73, 24.93], [0.26, 17.0, 24.86], [1.65, 14.27, 25.63], [5.39, 11.91, 25.33], [4.24, 3.33, 47.18], [2.88, 1.31, 47.18], [1.46, 1.31, 45.2], [0.06, 3.33, 45.2], [4.25, 3.33, 43.19], [2.86, 1.3, 43.19], [1.46, 1.3, 41.19], [0.06, 3.32, 41.19], [4.25, 3.32, 39.18], [2.86, 1.3, 39.18], [1.46, 1.3, 37.17], [0.06, 3.32, 37.17], [4.25, 3.32, 35.16], [2.86, 1.3, 35.16], [1.46, 1.3, 33.16], [0.06, 3.32, 33.16], [4.3, 3.35, 31.1], [2.93, 1.31, 31.22], [1.54, 1.24, 29.27], [0.23, 3.26, 29.13], [4.55, 2.67, 27.11], [2.76, 1.03, 27.2], [5.16, 3.33, 48.41], [1.96, 1.31, 48.41], [4.24, 7.38, 47.18], [2.88, 5.36, 47.18], [1.46, 5.35, 45.2], [0.06, 7.37, 45.2], [4.25, 7.37, 43.19], [2.86, 5.35, 43.19], [1.46, 5.35, 41.19], [0.06, 7.37, 41.19], [4.25, 7.37, 39.18], [2.86, 5.34, 39.18], [1.46, 5.35, 37.17], [0.06, 7.37, 37.17], [4.25, 7.37, 35.16], [2.86, 5.34, 35.16], [1.46, 5.35, 33.16], [0.06, 7.37, 33.16], [4.32, 7.38, 31.02], [2.89, 5.37, 31.11], [1.64, 5.27, 29.0], [0.07, 7.29, 28.83], [4.1, 7.13, 26.77], [3.16, 4.74, 26.98], [5.16, 7.37, 48.41], [1.96, 5.35, 48.41], [4.24, 11.42, 47.18], [2.88, 9.4, 47.18], [1.46, 9.39, 45.2], [0.06, 11.42, 45.2], [4.25, 11.41, 43.19], [2.86, 9.39, 43.19], [1.46, 9.39, 41.19], [0.06, 11.41, 41.19], [4.25, 11.41, 39.18], [2.86, 9.39, 39.18], [1.46, 9.39, 37.17], [0.06, 11.41, 37.17], [4.25, 11.41, 35.16], [2.86, 9.39, 35.16], [1.46, 9.39, 33.16], [0.06, 11.41, 33.16], [4.22, 11.38, 31.1], [2.79, 9.37, 31.03], [1.39, 9.47, 28.9], [5.5, 11.51, 28.98], [4.11, 12.04, 26.89], [3.01, 9.71, 26.96], [5.16, 11.42, 48.41], [1.96, 9.4, 48.41], [4.24, 15.47, 47.18], [2.88, 13.44, 47.18], [1.46, 13.44, 45.2], [0.06, 15.46, 45.2], [4.25, 15.46, 43.19], [2.86, 13.44, 43.19], [1.46, 13.43, 41.19], [0.06, 15.46, 41.19], [4.25, 15.46, 39.18], [2.86, 13.43, 39.18], [1.46, 13.43, 37.17], [0.06, 15.46, 37.17], [4.25, 15.46, 35.16], [2.86, 13.43, 35.16], [1.46, 13.43, 33.16], [0.06, 15.46, 33.16], [4.17, 15.45, 31.25], [2.84, 13.4, 31.16], [1.34, 13.46, 29.22], [0.01, 15.5, 29.35], [4.35, 15.67, 27.34], [2.65, 14.05, 27.26], [5.16, 15.46, 48.41], [1.96, 13.44, 48.41], [4.24, 19.51, 47.18], [2.88, 17.49, 47.18], [1.46, 17.48, 45.2], [0.06, 19.51, 45.2], [4.25, 19.5, 43.19], [2.86, 17.48, 43.19], [1.46, 17.48, 41.19], [0.06, 19.5, 41.19], [4.25, 19.5, 39.18], [2.86, 17.48, 39.18], [1.46, 17.48, 37.17], [0.06, 19.5, 37.17], [4.25, 19.5, 35.16], [2.86, 17.48, 35.16], [1.46, 17.48, 33.16], [0.06, 19.5, 33.16], [4.24, 19.49, 31.25], [2.85, 17.49, 31.2], [1.42, 17.48, 29.26], [0.06, 19.5, 29.33], [4.19, 19.29, 27.46], [2.75, 17.44, 27.26], [5.16, 19.51, 48.41], [1.96, 17.49, 48.41]], "largest_force_eV_per_A": 0.058}, "notes_on_the_results": {"warnings": ["Alone, the slab of Ge has states deep in its gap, as a face that isn't fully reconstructed does. Its bare levels, the dipole and the work may therefore be far from a real surface's, and so may the line-up where the crystals hardly bond."]}, "run_times": ["structure search with the learned potential PET-MAD and D3 (312 atoms): 722 s on 16 vCPUs (AMD EPYC).", "r²SCAN+rVV10 potentials and edges of a bulk crystal in our DFT code, 2 runs (2 to 8 atoms): 3 to 4 s each on 16 vCPUs (AMD EPYC).", "HSE06 band edges of a bulk crystal in our DFT code, 2 runs (2 to 8 atoms): 4 to 8 s each on 16 vCPUs (AMD EPYC).", "r²SCAN+rVV10 relaxation of a slab in our DFT code (312 atoms): 2,259 s on 60 vCPUs (Intel Xeon).", "r²SCAN+rVV10 single point of a slab in our DFT code (312 atoms): 436 s on 60 vCPUs (Intel Xeon).", "r²SCAN+rVV10 relaxation of a slab in our DFT code, 2 runs (120 to 192 atoms): 362 to 374 s each on 16 vCPUs (Intel Xeon).", "r²SCAN+rVV10 single point of a slab in our DFT code, 2 runs (120 to 192 atoms): 58 to 178 s each on 16 vCPUs (AMD EPYC)."]}